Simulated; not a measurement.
{"material": "Pm-3m ScPt₃(100) on Pmc2₁ InGaN₂(100) [wurtzite (11-20)]", "family": "metals on semiconductors and insulators", "design": {"substrate": "InGaN2", "film": "ScPt3", "fit": 1}, "method": "One abrupt interface between two stoichiometric slabs in vacuum, at 0 K, with the film strained to the substrate. Indices are on the axes of each space group's standard setting. Each crystal was relaxed beforehand in r²SCAN+rVV10 in VASP. The learned potential PET-MAD ranked its faces and endings, and with D3 chose the arrangement, and but for magnetic metals and some other magnets set the film's thinning and inner displacements and each slab's far face, which DFT holds as they are. r²SCAN+rVV10 in our DFT code (PAW, 480 eV, dipole correction) relaxed up to 6 Å on each side of the interface, and the same atoms of each slab alone, for up to three pairs of endings. The values are those of the pair with the highest work of separation less the cost of its two cuts, which is the potential's less what the bare slabs gain in DFT. Band edges are those of the unstrained bulk crystals in HSE06, plus any spin–orbit shift from r²SCAN in VASP, lined up by the atoms' potentials in each slab's middle, and followed to the interface along any field there.", "check_against_measurements": {"summary": "The barriers were compared with published measurements on 249 pairs, whatever face was measured and with a pair's two barriers related by its measured gap, and were 0.45 eV off for electrons and 0.53 for holes (root mean square), with the largest misses on wide gaps. Their differences between two substrates under one metal beat predicting none, though for electrons only narrowly without the gaps of over 5 eV, but those between two metals on one substrate didn't: they were 0.44 eV off against 0.38, though 70% of those measured at 0.2 eV or more had the right sign. The works were compared with those of 62 pairs, mostly from liquid drops on ceramics or glass and then raised by 28% (the median by which the solid metals' calculated surface energies exceed their liquids' measured surface tensions), and were 0.76 J/m² too high on average, most of all on nitrides, SiC and diamond, and their differences were worse than predicting none (1.04 against 0.54 J/m²). The dipole is unchecked. Where two metals' barriers were calculated to differ by 0.65 eV or more, the measured difference was typically a third of that, so a ranking of metals is the calculation's, and may not hold in real contacts. The 25 electron barriers that were calculated at 0.6 eV or less, with 1.5 eV or more for holes, were 0.5 eV too low on average. About a fifth of the library was added after this comparison: most of its magnets, ordered alloys and semimetals, every crystal of over 24 atoms, and those with Pr, Nd or a noble gas. Eleven electron barriers with those metals, seven of them Cr's, were then 0.77 eV off, or 0.43 without Cr on BN, which was 2.2 eV too low. Three more were stopped unfinished.", "properties": {"electron barrier": {"bar": "missed, with an error in a change of substrate of 0.63 eV, against a bar of 0.40 and 1.31 for predicting no change", "least_change_taken_as_resolved": "0.65 eV"}, "hole barrier": {"bar": "missed, with an error in a change of substrate of 0.80 eV, against a bar of 0.40 and 1.71 for predicting no change", "least_change_taken_as_resolved": "0.8 eV"}}, "failed": {"a barrier's change between two metals on one substrate": "an error of 0.44 eV, against a bar of 0.40 and 0.38 for predicting no change", "work of separation": "an error in a change of 1.04 J/m², against a bar of 0.45 and 0.54 for predicting no change"}}, "known_limit": "Against measurements of liquid metals on crystals with a gap, this method's works of separation did worse than predicting no change. They are those of ideal, clean faces, and can be many times the measured ones, above all on diamond, SiC and nitrides.", "warnings": ["Under this face, InGaN₂'s ordered cell has planes with unlike shares of In and Ga, where a random alloy's are alike. So its bare levels and the values belong to this ordering and ending, and needn't be the alloy's.", "InGaN₂ is a small ordered cell, which stands for a crystal whose mixed atoms are usually disordered. Its gap and band edges may differ from a random one's by a few tenths of an eV.", "Nothing tests how far the two crystals would react in time, or whether this interface could be grown. Other faces, endings or oxygen contents can give very different values."], "substrate": {"formula": "InGaN2", "space_group": "Pmc2_1", "lattice_lengths_A": [3.341, 5.848, 5.45], "face": "(100)", "cells_in_the_ending": 1, "outer_planes_before_relaxing": "In₂N₂, Ga₂N₂ at 1.7 Å", "on_the_relaxed_bare_face": "each element's outermost atom lies at a depth of 0.0 Å for N, 0.1 Å for In and 1.6 Å for Ga", "hse06_gap_eV": 1.59, "r2scan_rvv10_gap_without_spin_orbit_coupling_eV": 0.82, "spin_orbit_coupling_included": true, "bare_ionisation_energy_eV": 5.53, "bare_electron_affinity_eV": 3.94}, "film": {"formula": "ScPt3", "space_group": "Pm-3m", "lattice_lengths_A": [3.973, 3.973, 3.973], "face": "(100)", "cells_in_the_ending": 1, "outer_planes_before_relaxing": "ScPt, Pt₂ at 2.0 Å", "on_the_relaxed_bare_face": "each element's outermost atom lies at a depth of 0.0 Å for Sc and 0.0 Å for Pt", "note": "The lattice lengths are the unstrained crystal's, and the bare levels the strained film's.", "bare_work_function_eV": 4.63}, "fit": "2 cells of ScPt₃(100) on 1 of InGaN₂(100), with [01-1] along [001], in 31.9 Å² and 80 atoms; the film is strained by +4.1% and −3.0% in the plane and −0.4% along its normal", "values": {"electron_barrier_eV": 0.57, "hole_barrier_eV": 1.03, "work_of_separation_J_per_m2": 3.57, "shortest_distance_across_A": 2.05, "interface_dipole_eV": 0.13}, "standard_errors": {}, "definitions": {"electron_barrier_eV": "The substrate's conduction edge less the Fermi level.", "hole_barrier_eV": "The Fermi level less the substrate's valence edge.", "work_of_separation_J_per_m2": "The energy to part the interface into two relaxed slabs, with the film still strained.", "shortest_distance_across_A": "The shortest distance between an atom of the substrate and one of the film.", "interface_dipole_eV": "How far joining raises the film's levels against the substrate's, from where a common vacuum level puts them."}, "search": ["the learned potential PET-MAD, with D3's dispersion, relaxed 32 placings of 4 pairs of endings, and has a work of separation of 3.63 J/m² for this one", "InGaN₂ ends, before relaxing and in one cell of its face, in In₂N₂, Ga₂N₂ at 1.7 Å", "ScPt₃ ends, before relaxing and in one cell of its face, in ScPt, Pt₂ at 2.0 Å", "InGaN₂'s indices are on its ordered cell's axes, and its (100) is the (11-20) face of its parent wurtzite"], "other_endings": ["in the same DFT with InGaN₂ ending in Ga₂N₂, In₂N₂ at 1.7 Å, which ranks 0.33 J/m² behind: electron barrier 0.39 eV, hole barrier 1.21 eV, dipole −0.87 eV and work of separation 3.25 J/m², with a bare ionisation energy of 6.71 eV for InGaN₂ and Sc–N nearest across (its joined cell's furthest atom, of Sc, moved 0.28 Å)", "in the same DFT with InGaN₂ ending in Ga₂N₂, In₂N₂ at 1.7 Å and ScPt₃ ending in Pt₂, ScPt at 2.0 Å, which ranks 1.27 J/m² behind: electron barrier −0.08 eV, hole barrier 1.67 eV, dipole +0.24 eV and work of separation 2.29 J/m², with a bare ionisation energy of 6.71 eV for InGaN₂, a bare work function of 5.28 eV for ScPt₃ and Pt–N nearest across (its joined cell's furthest atom, of Pt, moved 0.21 Å; less sure, for charge in r²SCAN's own bands and a negative barrier)"], "bonding": "shortest distance across 2.05 Å (Sc–N, the film's atom first); contacts within 1.17 times their covalent radii and 0.7 Å of both atoms' shortest: Sc–N 6.3 per nm² at 2.05 Å, Pt–In 6.3 per nm² at 2.60 Å", "structure": {"cell_A": [[5.45, 0.0, 0.0], [0.0, 5.848, 0.0], [0.0, 0.0, 48.0]], "symbols": "Ga Ga N N In In N N Ga Ga N N In In N N Ga Ga N N In In N N Ga Ga N N In In N N Ga Ga N N In In N N Ga Ga N N In In N N Ga Ga N N In In N N Pt Pt Sc Pt Pt Pt Sc Pt Pt Pt Sc Pt Pt Pt Sc Pt Pt Pt Sc Pt Pt Pt Sc Pt", "substrate_atoms": 56, "positions_from_the_learned_potential_A": [[2.82, 3.64, 7.35], [0.09, 2.21, 7.35], [4.62, 3.78, 7.02], [1.89, 2.07, 7.03], [5.43, 4.88, 8.66], [2.7, 0.97, 8.66], [2.15, 4.76, 8.77], [4.87, 1.09, 8.77], [2.74, 3.85, 10.44], [0.01, 2.0, 10.44], [4.68, 3.78, 10.39], [1.96, 2.07, 10.39], [0.0, 4.84, 12.08], [2.73, 1.01, 12.08], [2.17, 4.77, 12.08], [4.9, 1.08, 12.08], [2.73, 3.86, 13.75], [0.01, 1.99, 13.75], [4.68, 3.76, 13.75], [1.95, 2.09, 13.75], [0.0, 4.84, 15.42], [2.73, 1.01, 15.42], [2.17, 4.77, 15.42], [4.9, 1.08, 15.42], [2.73, 3.86, 17.09], [0.01, 1.99, 17.09], [4.68, 3.76, 17.09], [1.95, 2.09, 17.09], [0.0, 4.84, 18.76], [2.73, 1.01, 18.76], [2.17, 4.77, 18.76], [4.9, 1.08, 18.76], [2.73, 3.86, 20.43], [0.01, 1.99, 20.43], [4.68, 3.76, 20.43], [1.95, 2.09, 20.43], [0.0, 4.84, 22.1], [2.73, 1.01, 22.1], [2.17, 4.77, 22.1], [4.9, 1.08, 22.1], [2.73, 3.86, 23.77], [0.01, 1.99, 23.77], [4.68, 3.76, 23.77], [1.95, 2.09, 23.77], [5.45, 4.84, 25.45], [2.72, 1.01, 25.45], [2.17, 4.77, 25.42], [4.89, 1.08, 25.42], [2.7, 3.87, 27.09], [5.43, 1.97, 27.09], [4.65, 3.75, 27.1], [1.93, 2.09, 27.1], [5.36, 4.77, 28.82], [2.63, 1.07, 28.82], [2.15, 4.76, 28.72], [4.87, 1.09, 28.72], [0.96, 5.85, 40.98], [3.68, 5.85, 40.97], [5.04, 1.46, 39.14], [5.04, 4.38, 39.07], [0.96, 5.85, 37.12], [3.68, 5.85, 37.12], [5.04, 1.44, 35.15], [5.04, 4.39, 35.18], [0.96, 0.0, 33.18], [3.68, 5.84, 33.18], [5.07, 1.5, 30.73], [5.04, 4.31, 31.35], [3.68, 2.92, 40.98], [0.96, 2.92, 40.97], [2.32, 4.39, 39.14], [2.32, 1.46, 39.07], [3.68, 2.92, 37.12], [0.95, 2.92, 37.12], [2.32, 4.4, 35.15], [2.32, 1.45, 35.18], [3.68, 2.92, 33.24], [0.96, 2.92, 33.24], [2.34, 4.35, 30.73], [2.32, 1.53, 31.35]], "relaxed_positions_A": [[2.82, 3.64, 7.35], [0.09, 2.21, 7.35], [4.62, 3.78, 7.02], [1.89, 2.07, 7.03], [5.43, 4.88, 8.66], [2.7, 0.97, 8.66], [2.15, 4.76, 8.77], [4.87, 1.09, 8.77], [2.74, 3.85, 10.44], [0.01, 2.0, 10.44], [4.68, 3.78, 10.39], [1.96, 2.07, 10.39], [0.0, 4.84, 12.08], [2.73, 1.01, 12.08], [2.17, 4.77, 12.08], [4.9, 1.08, 12.08], [2.73, 3.86, 13.75], [0.01, 1.99, 13.75], [4.68, 3.76, 13.75], [1.95, 2.09, 13.75], [0.0, 4.84, 15.42], [2.73, 1.01, 15.42], [2.17, 4.77, 15.42], [4.9, 1.08, 15.42], [2.73, 3.86, 17.09], [0.01, 1.99, 17.09], [4.68, 3.76, 17.09], [1.95, 2.09, 17.09], [0.0, 4.84, 18.76], [2.73, 1.01, 18.76], [2.17, 4.77, 18.76], [4.9, 1.08, 18.76], [2.73, 3.86, 20.43], [0.01, 1.99, 20.43], [4.68, 3.76, 20.43], [1.95, 2.09, 20.43], [0.0, 4.84, 22.1], [2.73, 1.01, 22.1], [2.17, 4.77, 22.1], [4.9, 1.08, 22.1], [2.73, 3.86, 23.77], [0.01, 1.99, 23.77], [4.68, 3.76, 23.77], [1.95, 2.09, 23.77], [5.45, 4.84, 25.45], [2.72, 1.01, 25.45], [2.17, 4.77, 25.42], [4.89, 1.08, 25.42], [2.72, 3.87, 27.09], [5.44, 1.98, 27.09], [4.66, 3.76, 27.11], [1.94, 2.09, 27.11], [5.37, 4.78, 28.83], [2.65, 1.07, 28.83], [2.16, 4.76, 28.72], [4.89, 1.09, 28.72], [0.95, 5.85, 40.96], [3.67, 5.85, 40.96], [5.03, 1.46, 39.12], [5.03, 4.38, 39.06], [0.95, 5.85, 37.11], [3.67, 5.85, 37.11], [5.03, 1.44, 35.12], [5.03, 4.4, 35.16], [0.95, -0.0, 33.16], [3.67, 5.85, 33.16], [5.07, 1.49, 30.72], [5.03, 4.32, 31.36], [3.67, 2.92, 40.96], [0.95, 2.92, 40.96], [2.31, 4.39, 39.12], [2.31, 1.46, 39.06], [3.67, 2.92, 37.11], [0.94, 2.92, 37.11], [2.31, 4.4, 35.12], [2.31, 1.45, 35.16], [3.67, 2.92, 33.24], [0.95, 2.92, 33.24], [2.34, 4.36, 30.72], [2.31, 1.53, 31.36]], "largest_force_eV_per_A": 0.02}, "run_times": ["structure search with the learned potential PET-MAD and D3 (80 atoms): 210 s on 16 vCPUs (AMD EPYC).", "r²SCAN+rVV10 potentials and edges of a bulk crystal in our DFT code (8 atoms): 4 s on 16 vCPUs (AMD EPYC).", "HSE06 band edges of a bulk crystal in our DFT code (8 atoms): 22 s on 16 vCPUs (AMD EPYC).", "r²SCAN+rVV10 relaxation of a slab in our DFT code, 7 runs (24 to 80 atoms): 33 to 803 s each on 16 vCPUs (Intel Xeon).", "r²SCAN+rVV10 single point of a slab in our DFT code, 7 runs (24 to 80 atoms): 28 to 534 s each on 16 vCPUs (AMD EPYC, Intel Xeon)."]}